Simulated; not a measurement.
{"formula": "FrCuPuS3", "space_group": "Cmcm", "property": "effective masses", "method": {"name": "r²SCAN+rVV10 without spin–orbit coupling or phonons, as the bare bands' conductivity masses, averaged over each edge's carriers at 300 K", "program": "The DFT code and BoltzTraP2 26.3.1", "known_error": "We have no test on magnets or on bands as narrow as its electrons', whose masses depend strongly on the functional, and whose real carriers often hop as small polarons."}, "notes": ["A carrier's mass is the harmonic mean over directions.", "The distance to the next band is the least at one k-point, among the states within 0.1 eV of the edge.", "A density-of-states mass is that of one band with both spins which would hold as many carriers.", "The moments are held in their order, which a real crystal may have lost at 300 K. Another order, even of nearly the same energy, can halve or double a heavy mass.", "Values are capped at 50 mₑ. A heavier mass is only rough, and the interpolation's noise can make it far too light.", "In reality an actinide's 5f bands are much changed by spin–orbit coupling and by correlation, which are left out, so the figures for any edge that is made of them are only a rough guide.", "Coordinates of k are in the reciprocal axes of the conventional cell.", "The remaining notes are on the crystal's structure and ground state.", "Nearly all the compounds of Fr from which the hull is built are copies of like elements' compounds, so a missing competing phase is likelier than usual.", "A partly filled 5f shell has several states in r²SCAN, and a calculation can end in one that is up to 0.1 eV per atom above the lowest, with another gap and another ranking of the magnetic orders.", "r²SCAN puts the filled 5f levels of plutonium too high and the empty ones too low, so the real gap may be much wider than r²SCAN's.", "r²SCAN+rVV10 can choose the wrong magnetic order, or give one to a crystal that really has none."], "caution": "Some of these results are doubtful; see the notes after them.", "structure": {"cell": {"a": 4.007, "b": 15.414, "c": 10.302}, "sites": [["Fr", "4c", 0, 0.26, 0.25], ["Cu", "4c", 0, 0.5351, 0.25], ["Pu", "4a", 0, 0, 0], ["S", "4c", 0, 0.9504, 0.25], ["S", "8f", 0, 0.3893, 0.5588]], "relaxed_in": "r²SCAN+rVV10", "starting_structure": "a guess, made by putting other elements into another crystal's structure, with its cell estimated from like compounds, by learned potentials and a fit to DFT's volumes"}, "values": {"electron_mass_mₑ": 7.5, "electron_masses_by_direction_mₑ": {"along a": 4.0, "along c": 7.1, "along b": "over 50"}, "electron_density_of_states_mass_mₑ": 6.3, "effective_density_of_conduction_states_at_300_K_per_cm3": 3.9e+20, "conduction_bottom_at": "zone-boundary point k = (0.5, 0.5, 0)", "distance_to_the_next_conduction_band_of_its_spin_eV": 0.0, "distance_to_the_conduction_bottom_of_the_other_spin_eV": 1.32, "hole_mass_mₑ": 2.4, "hole_masses_by_direction_mₑ": {"along c": 0.97, "along a": 5.4, "along b": 28}, "hole_density_of_states_mass_mₑ": 2.5, "effective_density_of_valence_states_at_300_K_per_cm3": 1e+20, "valence_top_at": "Γ", "distance_to_the_next_valence_band_of_its_spin_eV": 0.2, "distance_to_the_valence_top_of_the_other_spin_eV": 0.39}, "ground_state": {"method": "r²SCAN+rVV10", "program": "dft", "energy_above_hull_meV_per_atom": 0, "magnetic_order": "ferromagnetic", "kind_of_order_is_decided_in_this_method": false}, "notes_on_the_results": {"notes": ["Electrons, whose edge lies at the zone-boundary point k = (0.5, 0.5, 0): 3.96 mₑ along a, 7.07 along c and 230 along b, with a harmonic mean of 7.54. Their density-of-states mass, that of one band with both spins which would hold as many carriers as all their valleys do, is 6.26 mₑ. At the edge's own wavevector, the next band of its spin lies 0.09 eV higher. Among the states within 0.1 eV of the edge, that vertical distance falls to zero. The other spin's edge lies about 1.32 eV higher.", "HSE06 puts the conduction bottom near k = (0.33, 0, 0), so the electrons' masses may differ from these.", "HSE06 puts the valence top at zone-boundary point k = (0, 1, 0), so the holes' masses may differ from these.", "The gap of these bands, 0.27 eV, is well under HSE06's, 1.23, so their edges may be other states than the real ones, or have other shapes.", "A check of the slopes at some points suggests that the interpolation makes the electrons about 7% too light.", "The remaining notes are on the crystal's structure and ground state.", "The ground state's moments on plutonium are the spins alone, without the orbital moments that spin–orbit coupling brings. The real moments on plutonium, and their order, may be quite different, or they may vanish.", "The magnetic order is undecided, since the lowest states are too close to rank with confidence."]}, "run_times": {"this_property": ["r²SCAN+rVV10 single point with band energies, 6 runs (12 atoms, 120 k-points, spin-polarised): from 3.1 min (bands at 42 k-points) to 6.5 min (bands at 253 k-points) on 16 vCPUs, summing to 27 min.", "BoltzTraP2, band interpolation and Boltzmann transport (12 atoms, 14 bands, 491 irreducible k-points): 5 s on 4 vCPUs (Intel Xeon).", "Together these used 7.1 vCPU-hours."]}}